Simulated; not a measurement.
{"series": "Adsorption of RuCp2 on hydroxylated Al₂O₃, beyond DFT", "what_changes": "its form and face", "about": "These values are gathered from the members' own records, and the series may have further members that aren't given here. A pair of members is compared in the methods that have both. The methods disagree on it if two put it in opposite orders, each by more than any stated margin, and it's otherwise too close to tell if one is within that margin. Signs are counted likewise. A percentage is null where the mean size is within the margin. Agreement between methods doesn't show that they're right.", "quantities": [{"quantity": "adsorption energy, in eV", "methods_and_checks": ["Plane-wave PAW DFT, with one adsorbate in a periodic slab's cell. A learned potential proposed the poses, r²SCAN+rVV10 relaxed the best, and the other functionals took its lowest structure, which they relaxed again on metals and left as it was elsewhere, so another form may be lower in them. Each value is for the lowest structure found in which the adsorbate stays whole, counted from the clean slab and the free adsorbate, and is negative for binding. A member that reacted in every start, or in effect in its lowest structure, is missing. Reactions weren't searched for and no barrier was calculated, so a member with no remark on a lower product may be only metastable too. Members can also differ in their cell, as each one's coverage shows, and unlike surfaces in their slab's thickness and in how fully they're ended. The methods beyond DFT are single points on r²SCAN+rVV10's structures. The RPA takes the whole slab and PBEsol's orbitals, and rSE adds renormalised single excitations. A CCSD(T)-corrected value is RPA+rSE's on the slab, or failing that r²SCAN+rVV10's, plus CCSD(T)'s difference from it on a capped cluster."], "members": [{"member": "hydroxylated α-Al₂O₃(0001), with 15.3 bridging OH per nm²", "note": "0.7 per nm²; no bond to the surface; in r²SCAN+rVV10 its class is unchecked against measurements; in RPA+rSE its class is unchecked against measurements", "RPA+rSE": -0.75, "RPA": -0.59, "r²SCAN+rVV10": -0.83, "rev-vdW-DF2": -0.7, "RPBE-D3": -0.87, "HSE06-D3": -0.92, "ωB97M-V": -0.9}, {"member": "amorphous Al₂O₃ with 7.2 OH per nm²", "note": "0.9 per nm²; no bond to the surface; counted from a metastable form of the clean slab; in r²SCAN+rVV10 its class is unchecked against measurements; in RPA+rSE its class is unchecked against measurements", "RPA+rSE": -0.77, "RPA": -0.57, "r²SCAN+rVV10": -0.87, "rev-vdW-DF2": -0.75, "RPBE-D3": -0.87, "HSE06-D3": -0.97, "ωB97M-V": -0.94}], "agreement": {"margin": 0.05, "all methods": {"on_each_member's_sign": {"agree": 2, "disagree": 0}, "on_each_pair's_order": {"agree": 0, "disagree": 0, "too_close_to_tell": 1}}, "RPA against RPA+rSE": {"on_each_member's_sign": {"agree": 2, "disagree": 0}, "on_each_pair's_order": {"agree": 0, "disagree": 0, "too_close_to_tell": 1}, "mean_difference": 0.18, "mean_absolute_difference_as_percent_of_the_mean_size": 23.7, "mean_absolute_difference_in_changes_between_members_as_percent_of_their_mean_size": null}, "r²SCAN+rVV10 against RPA+rSE": {"on_each_member's_sign": {"agree": 2, "disagree": 0}, "on_each_pair's_order": {"agree": 0, "disagree": 0, "too_close_to_tell": 1}, "mean_difference": -0.09, "mean_absolute_difference_as_percent_of_the_mean_size": 11.8, "mean_absolute_difference_in_changes_between_members_as_percent_of_their_mean_size": null}, "rev-vdW-DF2 against RPA+rSE": {"on_each_member's_sign": {"agree": 2, "disagree": 0}, "on_each_pair's_order": {"agree": 0, "disagree": 0, "too_close_to_tell": 1}, "mean_difference": 0.035, "mean_absolute_difference_as_percent_of_the_mean_size": 4.6, "mean_absolute_difference_in_changes_between_members_as_percent_of_their_mean_size": null}, "RPBE-D3 against RPA+rSE": {"on_each_member's_sign": {"agree": 2, "disagree": 0}, "on_each_pair's_order": {"agree": 0, "disagree": 0, "too_close_to_tell": 1}, "mean_difference": -0.11, "mean_absolute_difference_as_percent_of_the_mean_size": 14.5, "mean_absolute_difference_in_changes_between_members_as_percent_of_their_mean_size": null}, "HSE06-D3 against RPA+rSE": {"on_each_member's_sign": {"agree": 2, "disagree": 0}, "on_each_pair's_order": {"agree": 0, "disagree": 0, "too_close_to_tell": 1}, "mean_difference": -0.185, "mean_absolute_difference_as_percent_of_the_mean_size": 24.3, "mean_absolute_difference_in_changes_between_members_as_percent_of_their_mean_size": null}, "ωB97M-V against RPA+rSE": {"on_each_member's_sign": {"agree": 2, "disagree": 0}, "on_each_pair's_order": {"agree": 0, "disagree": 0, "too_close_to_tell": 1}, "mean_difference": -0.16, "mean_absolute_difference_as_percent_of_the_mean_size": 21.1, "mean_absolute_difference_in_changes_between_members_as_percent_of_their_mean_size": null}}}]}